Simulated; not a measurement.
{"formula": "Na2PbTeO6", "space_group": "Pnn2", "property": "Bader charges", "method": {"name": "r²SCAN, with Bader's analysis of the density", "program": "our DFT code", "known_error": "In our tests on over 100 crystals, our DFT code's and VASP's mean charges of an element differed by 0.01 e in the median, and by about 0.3 e at most, in perchlorates, where our DFT code's match a calculation with all the electrons."}, "notes": ["A Bader charge is not an oxidation state: in a salt it's usually smaller, and in an alloy it also counts how the atoms share the space.", "Our own script averages the atoms' charges, and gives any maximum of the density on a bond between two like atoms of a non-metal or metalloid to those atoms.", "The values leave out spin–orbit coupling.", "The remaining notes are on the crystal's structure and ground state.", "The gap in r²SCAN is typically 20 to 30% too narrow, by our tests."], "values": {"mean_charges_e": {"Na": 0.88, "Pb": 2.16, "Te": 3.39, "O": -1.22}, "mean_basin_volumes_Å3": {"Na": 8.2, "Pb": 14.5, "Te": 8.8, "O": 15.3}}, "structure": {"cell": {"a": 5.479, "b": 5.527, "c": 8.688}, "sites": [["Na", "2a", 0, 0, 0], ["Na", "2b", 0, 0.5, 0.1341], ["Pb", "2a", 0, 0, 0.4166], ["Te", "2b", 0, 0.5, 0.7197], ["O", "4c", 0.1435, 0.2796, 0.5706], ["O", "4c", 0.1591, 0.3163, 0.8854], ["O", "4c", 0.2058, 0.1872, 0.2263]], "relaxed_in": "r²SCAN", "starting_structure": "a guess, made by putting other elements into another crystal's structure, and relaxing or resizing it with learned potentials"}, "ground_state": {"method": "r²SCAN", "program": "our DFT code", "energy_above_hull_meV_per_atom": 0, "magnetic_order": "none"}, "run_times": {"this_property": ["Our DFT code, r²SCAN single point with Bader charges (20 atoms, 150 k-points): 27 s on 4 vCPUs (AMD EPYC)."]}}